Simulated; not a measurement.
{"formula": "CuCr4GeS8", "space_group": "F-43m", "property": "orbital make-up of the electronic states", "method": {"name": "r²SCAN, with Löwdin's projections of the states", "program": "our DFT code", "known_error": "In our tests on 61 crystals, our DFT code and VASP agreed within 0.05 eV on a centre and 1 point on a share nine times in ten, but another choice of orbitals often changes a share by 10 to 60% of itself, and typically moves a centre by 0.1 eV, or by 0.3 for an early metal's d and 0.7 for a metal's p."}, "notes": ["Our DFT code projects the states on free atoms' orbitals, made orthogonal by Löwdin's method, and our own script averages over energy, so counts and shares are approximate.", "A shell's centre is the mean energy of the middle 80% of its filled states, over all its element's atoms, and its marks are the means around their 10% and 90% points. Its count includes its share of the bonds, so a formally empty shell has one too.", "Energies are from the Fermi level, and states are counted down to −12 eV, or −17 for Cr 3d, Ge 4s, Ge 4p and S 3p. A shell may have gaps between its marks, so its centre is a mean and needn't be a level. Weight in a distant band can pull a mark far out, and the centre too.", "Densities of states are of both spins, and are converged to about 5%, except beside narrow peaks and in dips. Those at the Fermi level are averaged over about 0.1 eV, so beside a steep edge they take in its tail.", "The rest of the states lies in shells that aren't named, such as most elements' outer s, or in no orbital, as between the atoms. Most metals' empty p shells aren't projected on, so their neighbours' counts and shares take in part of that weight.", "The remaining notes are on the crystal's structure and ground state.", "Without a U, r²SCAN can turn an insulating sulfide or selenide with moments into a metal, as r²SCAN did GaV₄S₈ in our tests, though most such metals had no gap in HSE06 either.", "r²SCAN can give a metal moments that are too large, or that the real one lacks, and can choose the wrong order."], "structure": {"cell": {"a": 9.994}, "sites": [["Cu", "4a", 0, 0, 0], ["Cr", "16e", 0.6287, 0.6287, 0.6287], ["Ge", "4c", 0.25, 0.25, 0.25], ["S", "16e", 0.387, 0.387, 0.387], ["S", "16e", 0.8669, 0.8669, 0.8669]], "relaxed_in": "r²SCAN", "starting_structure": "a guess, made by putting other elements into another crystal's structure, and relaxing or resizing it with learned potentials"}, "values": {"filled_shells": {"Cu 3d": {"electrons_per_atom": 9.7, "centre_eV": -2.45, "lower_mark_eV": -4.4, "upper_mark_eV": -1.3}, "Cr 3d": {"electrons_per_atom": 4.7, "centre_eV": -3.18, "lower_mark_eV": -6.5, "upper_mark_eV": -1.6}, "Ge 4s": {"electrons_per_atom": 1.6, "centre_eV": -9.09, "lower_mark_eV": -15.1, "upper_mark_eV": -1.0}, "Ge 4p": {"electrons_per_atom": 2.0, "centre_eV": null, "lower_mark_eV": null, "upper_mark_eV": -2.6}, "S 3p": {"electrons_per_atom": 4.7, "centre_eV": -4.34, "lower_mark_eV": -6.4, "upper_mark_eV": -2.0}}, "states_at_the_fermi_level_per_eV_per_atom": 0.11, "mean_states_per_eV_per_atom_in_ranges_from_the_fermi_level": {"−1.5 to 0 eV": 0.3, "−0.3 to 0 eV": 0.086, "0 to 0.3 eV": 0.17, "0 to 1.5 eV": 0.52}, "shares_at_the_fermi_level_percent": {"S 3p": 38, "Cr 3d": 28, "Ge 4s": 21, "Ge 4p": 2, "Cu 3d": 1, "the rest": 11}, "states_at_the_fermi_level_per_eV_per_atom_of_its_element": {"Cu 3d": 0.01, "Cr 3d": 0.11, "Ge 4s": 0.32, "Ge 4p": 0.029, "S 3p": 0.074}}, "ground_state": {"method": "r²SCAN", "program": "our DFT code", "energy_above_hull_meV_per_atom": 4, "magnetic_order": "ferromagnetic"}, "notes_on_the_results": {"notes": ["Part of Ge 4p lies far down, among the s bands, which pull its lower mark down to −14.3 eV, and can pull its centre too, which comes out at −6.86 eV, so neither is given as a value.", "Within 1.5 eV of the Fermi level the density of states, per eV and atom and averaged over about 0.1 eV, is highest (1.10) at +1.25 eV. Within 1.5 eV of the Fermi level it is lowest (0.050) at −0.75 eV."]}, "run_times": {"this_property": ["Our DFT code, r²SCAN single point with density of states (14 atoms, 6×6×6 k-mesh, 12×12×12 k-mesh for the density of states, spin-polarised): 49 s on 16 vCPUs (AMD EPYC)."]}}